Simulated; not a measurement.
{"material": "Pnma SrRuO₃(010) on I4₁/amd TiO₂(112)", "family": "metals on semiconductors and insulators", "design": {"substrate": "TiO2 I4_1/amd", "film": "SrRuO3", "fit": 1}, "method": "One abrupt interface between two stoichiometric slabs in vacuum, at 0 K, with the film strained to the substrate. Indices are on the axes of each space group's standard setting. Each crystal was relaxed beforehand in r²SCAN+rVV10 in VASP. The learned potential PET-MAD ranked its faces and endings, and with D3 chose the arrangement, and but for magnetic metals and some other magnets set the film's thinning and inner displacements and each slab's far face, which DFT holds as they are. r²SCAN+rVV10 in our DFT code (PAW, 480 eV, dipole correction) relaxed up to 6 Å on each side of the interface, and the same atoms of each slab alone, for up to three pairs of endings. The values are those of the pair with the highest work of separation less the cost of its two cuts, which is the potential's less what the bare slabs gain in DFT. Band edges are those of the unstrained bulk crystals in HSE06, plus any spin–orbit shift from r²SCAN in VASP, lined up by the atoms' potentials in each slab's middle, and followed to the interface along any field there.", "check_against_measurements": {"summary": "The barriers were compared with published measurements on 249 pairs, whatever face was measured and with a pair's two barriers related by its measured gap, and were 0.45 eV off for electrons and 0.53 for holes (root mean square), with the largest misses on wide gaps. Their differences between two substrates under one metal beat predicting none, though for electrons only narrowly without the gaps of over 5 eV, but those between two metals on one substrate didn't: they were 0.44 eV off against 0.38, though 70% of those measured at 0.2 eV or more had the right sign. The works were compared with those of 62 pairs, mostly from liquid drops on ceramics or glass and then raised by 28% (the median by which the solid metals' calculated surface energies exceed their liquids' measured surface tensions), and were 0.76 J/m² too high on average, most of all on nitrides, SiC and diamond, and their differences were worse than predicting none (1.04 against 0.54 J/m²). The dipole is unchecked. Where two metals' barriers were calculated to differ by 0.65 eV or more, the measured difference was typically a third of that, so a ranking of metals is the calculation's, and may not hold in real contacts. The 25 electron barriers that were calculated at 0.6 eV or less, with 1.5 eV or more for holes, were 0.5 eV too low on average. About a fifth of the library was added after this comparison: most of its magnets, ordered alloys and semimetals, every crystal of over 24 atoms, and those with Pr, Nd or a noble gas. Eleven electron barriers with those metals, seven of them Cr's, were then 0.77 eV off, or 0.43 without Cr on BN, which was 2.2 eV too low. Three more were stopped unfinished.", "properties": {"electron barrier": {"bar": "missed, with an error in a change of substrate of 0.63 eV, against a bar of 0.40 and 1.31 for predicting no change", "least_change_taken_as_resolved": "0.65 eV"}, "hole barrier": {"bar": "missed, with an error in a change of substrate of 0.80 eV, against a bar of 0.40 and 1.71 for predicting no change", "least_change_taken_as_resolved": "0.8 eV"}}, "failed": {"a barrier's change between two metals on one substrate": "an error of 0.44 eV, against a bar of 0.40 and 0.38 for predicting no change", "work of separation": "an error in a change of 1.04 J/m², against a bar of 0.45 and 0.54 for predicting no change"}}, "known_limit": "Against measurements of liquid metals on crystals with a gap, this method's works of separation did worse than predicting no change. They are those of ideal, clean faces, and can be many times the measured ones, above all on diamond, SiC and nitrides. Our DFT code often warns that a k-mesh, which is shifted off Γ, lacks the crystal's symmetry. For 107 bulk crystals with that warning, the HSE06 gaps were within 0.1 eV of VASP's. Its effect on the slabs is untested.", "warnings": ["Nothing tests how far the two crystals would react in time, or whether this interface could be grown. Other faces, endings or oxygen contents can give very different values."], "caution": "Some of these results are doubtful; see the notes after them.", "substrate": {"formula": "TiO2", "space_group": "I4_1/amd", "lattice_lengths_A": [3.785, 3.785, 9.516], "face": "(112)", "cells_in_the_ending": 1, "outer_planes_before_relaxing": "O₂, Ti₂ at 1.0 Å, O₂ at 1.9 Å, O₂ at 2.3 Å", "on_the_relaxed_bare_face": "each element's outermost atom lies at a depth of 0.0 Å for O and 1.0 Å for Ti", "hse06_gap_eV": 3.59, "r2scan_rvv10_gap_without_spin_orbit_coupling_eV": 2.48, "spin_orbit_coupling_included": false, "bare_ionisation_energy_eV": 8.77, "bare_electron_affinity_eV": 5.17}, "film": {"formula": "SrRuO3", "space_group": "Pnma", "lattice_lengths_A": [5.531, 7.848, 5.568], "face": "(010)", "cells_in_the_ending": 1, "outer_planes_before_relaxing": "Ru₂O₂, O₂ at 0.5 Å, Sr₂O₂ at 2.2 Å", "on_the_relaxed_bare_face": "each element's outermost atom lies at a depth of 0.0 Å for O, 0.3 Å for Ru and 2.2 Å for Sr", "note": "The lattice lengths are the unstrained crystal's, and the bare levels the strained film's.", "bare_work_function_eV": 4.72}, "fit": "1 cell of SrRuO₃(010) on 1 of TiO₂(112), with [100] along [1-10], in 29.2 Å² and 78 atoms; the film is strained by −1.9% and −3.2% in the plane and +2.9% along its normal", "values": {"electron_barrier_eV": 0.29, "hole_barrier_eV": 3.3, "work_of_separation_J_per_m2": 1.59, "shortest_distance_across_A": 1.95, "interface_dipole_eV": -0.74}, "standard_errors": {"electron_barrier_eV": 0.2, "hole_barrier_eV": 0.2, "interface_dipole_eV": 0.2}, "definitions": {"electron_barrier_eV": "The substrate's conduction edge less the Fermi level.", "hole_barrier_eV": "The Fermi level less the substrate's valence edge.", "work_of_separation_J_per_m2": "The energy to part the interface into two relaxed slabs, with the film still strained.", "shortest_distance_across_A": "The shortest distance between an atom of the substrate and one of the film.", "interface_dipole_eV": "How far joining raises the film's levels against the substrate's, from where a common vacuum level puts them.", "standard_errors": "Rough allowances for tied endings, a field in a slab, charge in r²SCAN's bands or a semimetal's gap on the k-mesh. They aren't statistical, and leave out the method's own error."}, "search": ["the learned potential PET-MAD, with D3's dispersion, relaxed 32 placings of 2 pairs of endings, and has a work of separation of 1.48 J/m² for this one", "TiO₂ ends, before relaxing and in one cell of its face, in O₂, Ti₂ at 1.0 Å, O₂ at 1.9 Å, O₂ at 2.3 Å", "SrRuO₃ ends, before relaxing and in one cell of its face, in Ru₂O₂, O₂ at 0.5 Å, Sr₂O₂ at 2.2 Å", "in the search, ferromagnetic SrRuO₃ kept its bulk's structure throughout"], "other_endings": ["in the same DFT with SrRuO₃ ending in Sr₂O₂, Ru₂O₂ at 1.8 Å, O₂ at 2.2 Å, which ranks 0.39 J/m² behind: electron barrier 0.20 eV, hole barrier 3.39 eV, dipole −3.55 eV and work of separation 1.10 J/m², with a bare work function of 1.83 eV for SrRuO₃ and Sr–O nearest across (its joined cell's furthest atom, of O, moved 0.25 Å; less sure, for charge in r²SCAN's own bands)"], "bonding": "shortest distance across 1.95 Å (Ru–O, the film's atom first); contacts within 1.17 times their covalent radii and 0.7 Å of both atoms' shortest: Ru–O 6.8 per nm² at 1.95–2.02 Å, O–Ti 3.4 per nm² at 2.01 Å", "structure": {"cell_A": [[5.353, 0.0, 0.0], [0.0, 5.459, 0.0], [0.0, 0.0, 43.2]], "symbols": "O O Ti Ti O O O O Ti Ti O O O O Ti Ti O O O O Ti Ti O O O O Ti Ti O O O O Ti Ti O O O O Ti Ti O O O O Ti Ti O O Sr Sr O O O O Ru Ru O O Sr Sr O O O O Ru Ru O O Sr Sr O O O O Ru Ru O O", "substrate_atoms": 48, "positions_from_the_learned_potential_A": [[4.09, 4.95, 6.62], [5.28, 2.22, 6.62], [4.23, 1.0, 7.61], [5.14, 3.73, 7.61], [0.07, 0.15, 8.6], [3.95, 2.88, 8.6], [1.33, 3.52, 8.87], [2.68, 0.79, 8.86], [1.42, 5.18, 9.89], [2.59, 2.45, 9.89], [2.69, 4.19, 10.86], [1.33, 1.46, 10.86], [3.99, 2.12, 11.24], [0.02, 4.85, 11.24], [4.01, 3.83, 12.2], [5.35, 1.1, 12.2], [5.35, 2.83, 13.18], [4.01, 0.1, 13.18], [1.34, 0.79, 13.56], [2.68, 3.52, 13.56], [1.34, 2.52, 14.54], [2.68, 5.25, 14.54], [2.68, 1.52, 15.51], [1.34, 4.25, 15.51], [4.01, 4.94, 15.9], [5.35, 2.21, 15.9], [4.01, 1.21, 16.87], [5.35, 3.94, 16.87], [5.35, 0.21, 17.84], [4.01, 2.94, 17.84], [1.34, 3.62, 18.23], [2.68, 0.9, 18.23], [1.34, 5.35, 19.2], [2.68, 2.62, 19.2], [2.73, 4.35, 20.16], [1.32, 1.6, 20.21], [3.97, 2.23, 20.59], [0.03, 4.99, 20.57], [4.09, 4.04, 21.49], [5.26, 1.27, 21.54], [5.35, 2.93, 22.49], [4.08, 0.21, 22.61], [1.32, 0.89, 22.95], [2.68, 3.81, 22.78], [1.56, 2.75, 23.63], [2.54, 0.05, 23.97], [3.01, 1.81, 24.52], [1.09, 4.23, 24.57], [0.63, 1.7, 36.58], [3.31, 4.4, 36.58], [3.45, 1.38, 36.58], [0.77, 4.72, 36.58], [4.61, 3.21, 34.79], [1.93, 2.89, 34.79], [0.75, 4.41, 34.56], [3.43, 1.69, 34.56], [2.25, 0.16, 34.33], [4.92, 0.48, 34.33], [0.87, 1.67, 32.54], [3.55, 4.43, 32.54], [3.41, 1.99, 32.54], [0.73, 4.11, 32.54], [4.92, 0.48, 30.76], [2.25, 0.16, 30.76], [3.43, 1.69, 30.52], [0.75, 4.41, 30.52], [1.93, 2.89, 30.29], [4.61, 3.21, 30.29], [0.63, 1.7, 28.51], [3.31, 4.4, 28.51], [3.45, 1.38, 28.51], [0.77, 4.72, 28.51], [4.61, 3.21, 26.72], [1.93, 2.89, 26.72], [0.75, 4.41, 26.49], [3.43, 1.69, 26.49], [2.25, 0.16, 26.26], [4.92, 0.48, 26.26]], "relaxed_positions_A": [[4.09, 4.95, 6.62], [5.28, 2.22, 6.62], [4.23, 1.0, 7.61], [5.14, 3.73, 7.61], [0.07, 0.15, 8.6], [3.95, 2.88, 8.6], [1.33, 3.52, 8.87], [2.68, 0.79, 8.86], [1.42, 5.18, 9.89], [2.59, 2.45, 9.89], [2.69, 4.19, 10.86], [1.33, 1.46, 10.86], [3.99, 2.12, 11.24], [0.02, 4.85, 11.24], [4.01, 3.83, 12.2], [5.35, 1.1, 12.2], [5.35, 2.83, 13.18], [4.01, 0.1, 13.18], [1.34, 0.79, 13.56], [2.68, 3.52, 13.56], [1.34, 2.52, 14.54], [2.68, 5.25, 14.54], [2.68, 1.52, 15.51], [1.34, 4.25, 15.51], [4.01, 4.94, 15.9], [5.35, 2.21, 15.9], [4.01, 1.21, 16.87], [5.35, 3.94, 16.87], [5.35, 0.21, 17.84], [4.01, 2.94, 17.84], [1.34, 3.62, 18.23], [2.68, 0.9, 18.23], [1.34, 5.35, 19.2], [2.68, 2.62, 19.2], [2.71, 4.34, 20.16], [1.34, 1.59, 20.2], [3.98, 2.25, 20.58], [0.01, 5.01, 20.56], [4.07, 4.05, 21.5], [5.27, 1.28, 21.55], [5.37, 2.96, 22.46], [4.06, 0.24, 22.59], [1.28, 0.9, 23.01], [2.69, 3.82, 22.82], [1.54, 2.75, 23.65], [2.53, 0.05, 24.01], [3.03, 1.84, 24.51], [1.01, 4.18, 24.6], [0.66, 1.71, 36.49], [3.34, 4.4, 36.49], [3.48, 1.39, 36.49], [0.8, 4.72, 36.49], [4.64, 3.21, 34.7], [1.96, 2.9, 34.7], [0.78, 4.42, 34.47], [3.46, 1.69, 34.47], [2.28, 0.17, 34.24], [4.95, 0.48, 34.24], [0.9, 1.67, 32.45], [3.58, 4.44, 32.45], [3.44, 1.99, 32.45], [0.76, 4.12, 32.45], [5.0, 0.55, 30.7], [2.33, 0.1, 30.69], [3.44, 1.69, 30.47], [0.76, 4.42, 30.48], [1.87, 2.83, 30.28], [4.54, 3.28, 30.24], [0.62, 1.72, 28.48], [3.3, 4.39, 28.44], [3.43, 1.39, 28.48], [0.76, 4.72, 28.52], [4.57, 3.28, 26.69], [1.91, 2.87, 26.8], [0.74, 4.43, 26.51], [3.46, 1.71, 26.47], [2.43, 0.03, 26.02], [5.05, 0.59, 26.29]], "largest_force_eV_per_A": 0.077}, "notes_on_the_results": {"warnings": ["The Fermi level has reached r²SCAN's own conduction band, whose carriers hold it back, so the barriers are less sure. The edges are read just behind the relaxed atoms."]}, "run_times": ["structure search with the learned potential PET-MAD and D3 (78 atoms): 177 s on 16 vCPUs (AMD EPYC).", "r²SCAN+rVV10 potentials and edges of a bulk crystal in our DFT code (6 atoms): 7 s on 16 vCPUs (Intel Xeon).", "HSE06 band edges of a bulk crystal in our DFT code (6 atoms): 8 s on 16 vCPUs (AMD EPYC).", "r²SCAN+rVV10 relaxation of a slab in our DFT code, 5 runs (30 to 78 atoms): 36 to 483 s each on 16 vCPUs (AMD EPYC, Intel Xeon).", "r²SCAN+rVV10 single point of a slab in our DFT code, 5 runs (30 to 78 atoms): 22 to 226 s each on 16 vCPUs (AMD EPYC)."]}